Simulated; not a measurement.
{"formula": "MgAu2Al", "space_group": "P6_3/mmc", "property": "Bader charges", "method": {"name": "r²SCAN, with Bader's analysis of the density", "program": "our DFT code", "known_error": "In our tests on over 100 crystals, our DFT code's and VASP's mean charges of an element differed by 0.01 e in the median, and by about 0.3 e at most, in perchlorates, where our DFT code's match a calculation with all the electrons."}, "notes": ["A Bader charge is not an oxidation state: in a salt it's usually smaller, and in an alloy it also counts how the atoms share the space.", "Our own script averages the atoms' charges, and gives any maximum of the density on a bond between two like atoms of a non-metal or metalloid to those atoms.", "Electrons between the atoms, as in an electride, count as an atom's unless the density has a maximum there.", "The values leave out spin–orbit coupling."], "caution": "The crystal's structure or ground state is in some doubt; see the notes after the results.", "values": {"mean_charges_e": {"Mg": 1.64, "Au": -1.71, "Al": 1.78}, "mean_basin_volumes_Å3": {"Mg": 6.0, "Au": 28.4, "Al": 8.6}}, "structure": {"cell": {"a": 4.372, "c": 8.63}, "sites": [["Mg", "2c", "1/3", "2/3", 0.25], ["Au", "4f", "1/3", "2/3", 0.5869], ["Al", "2a", 0, 0, 0]], "relaxed_in": "r²SCAN", "starting_structure": "a guess, made by putting other elements into another crystal's structure, and relaxing or resizing it with learned potentials"}, "ground_state": {"method": "r²SCAN", "program": "our DFT code", "energy_above_hull_meV_per_atom": 0, "magnetic_order": "none"}, "notes_on_the_results": {"notes": ["The remaining notes are on the crystal's structure and ground state.", "Learned potentials relaxed some other structures of this formula and put them higher, and DFT didn't calculate them, so one may still be lower."]}, "run_times": {"this_property": ["Our DFT code, r²SCAN single point with Bader charges (8 atoms, 726 k-points): 19 s on 4 vCPUs (AMD EPYC)."]}}